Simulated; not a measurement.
{"formula": "Rb3CuSi4", "space_group": "Pmmn", "property": "Bader charges", "method": {"name": "r²SCAN, with Bader's analysis of the density", "program": "our DFT code", "known_error": "In our tests on over 100 crystals, our DFT code's and VASP's mean charges of an element differed by 0.01 e in the median, and by about 0.3 e at most, in perchlorates, where our DFT code's match a calculation with all the electrons."}, "notes": ["A Bader charge is not an oxidation state: in a salt it's usually smaller, and in an alloy it also counts how the atoms share the space.", "Our own script averages the atoms' charges, and gives any maximum of the density on a bond between two like atoms of a non-metal or metalloid to those atoms.", "The remaining notes are on the crystal's structure and ground state.", "In an intermetallic compound, boride, carbide or silicide of a transition metal, the gap in r²SCAN can be too wide as well as too narrow."], "values": {"mean_charges_e": {"Rb": 0.76, "Cu": -0.28, "Si": -0.5}, "mean_basin_volumes_Å3": {"Rb": 31.0, "Cu": 20.2, "Si": 33.4}}, "structure": {"origin_choice": 2, "cell": {"a": 6.912, "b": 12.499, "c": 5.711}, "sites": [["Rb", "2a", 0.25, 0.25, 0.0597], ["Rb", "4e", 0.25, 0.0172, 0.6575], ["Cu", "2b", 0.25, 0.75, 0.8062], ["Si", "4e", 0.25, 0.6504, 0.1625], ["Si", "4f", 0.5707, 0.25, 0.5515]], "relaxed_in": "r²SCAN", "starting_structure": "a guess, made by putting other elements into another crystal's structure, and relaxing or resizing it with learned potentials"}, "ground_state": {"method": "r²SCAN", "program": "our DFT code", "energy_above_hull_meV_per_atom": 0, "magnetic_order": "none"}, "run_times": {"this_property": ["Our DFT code, r²SCAN single point with Bader charges (16 atoms, 80 k-points): 23 s on 4 vCPUs (AMD EPYC)."]}}